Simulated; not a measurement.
{"material": "Fm-3m SrO(100) on P2₁/m PbTi₃O₇(100)", "family": "junctions of semiconductors and insulators", "design": {"substrate": "PbTi3O7", "film": "SrO", "fit": 1}, "method": "One abrupt interface between two stoichiometric slabs in vacuum, at 0 K, with the film strained to the substrate. Indices are on the axes of each space group's standard setting. Each crystal was relaxed beforehand in r²SCAN+rVV10 in VASP. The learned potential PET-MAD ranked its faces and endings, and with D3 chose the arrangement, and but for magnetic metals and some other magnets set the film's thinning and inner displacements and each slab's far face, which DFT holds as they are. r²SCAN+rVV10 in our DFT code (PAW, 480 eV, dipole correction) relaxed up to 6 Å on each side of the interface, and the same atoms of each slab alone, for up to three pairs of endings. The values are those of the pair with the highest work of separation less the cost of its two cuts, which is the potential's less what the bare slabs gain in DFT. Band edges are those of the unstrained bulk crystals in HSE06, plus any spin–orbit shift from r²SCAN in VASP, lined up by the atoms' potentials in each slab's middle, and followed to the interface along any field there.", "check_against_measurements": {"summary": "The valence offsets were compared with published measurements on 103 pairs, whatever face was measured, and the conduction offsets on 40, many of them derived from measured gaps. They were 0.91 and 0.93 eV off (root mean square). Half of the valence offsets were within 0.38 eV, but 19 missed by over 1 eV, and the worst by 3.9 eV. Sorted afterwards, those with a face that is said to be made neutral by a partly filled plane, or with a warning of a field, did no better than predicting no change, and those with a gap of over 6 eV were about 1.2 eV off. The work and the dipole are unchecked. About a fifth of the library was added after this comparison: most of its magnets, ordered alloys and semimetals, every crystal of over 24 atoms, and those with Pr, Nd or a noble gas.", "properties": {"valence offset": {"bar": "missed, with a mean error in a change of 0.92 eV, against a bar of 0.35 and 1.76 for predicting no change", "least_change_taken_as_resolved": "0.95 eV"}, "conduction offset": {"bar": "missed, with a mean error in a change of 0.70 eV, against a bar of 0.35 and 1.42 for predicting no change", "least_change_taken_as_resolved": "0.95 eV"}}}, "known_limit": "Our DFT code often warns that a k-mesh, which is shifted off Γ, lacks the crystal's symmetry. For 107 bulk crystals with that warning, the HSE06 gaps were within 0.1 eV of VASP's. Its effect on the slabs is untested.", "warnings": ["Nothing tests how far the two crystals would react in time, or whether this interface could be grown. Other faces, endings or oxygen contents can give very different values."], "caution": "Some of these results are doubtful; see the notes after them.", "substrate": {"formula": "PbTi3O7", "space_group": "P2_1/m", "lattice_lengths_A": [6.585, 3.808, 10.722], "face": "(100)", "cells_in_the_ending": 1, "outer_planes_before_relaxing": "PbO, O at 1.0 Å, TiO₂ at 1.6 Å, Ti at 2.0 Å (the cut goes through a plane of Pb₂O, and leaves it partly filled, with PbO)", "on_the_relaxed_bare_face": "each element's outermost atom lies at a depth of 0.0 Å for Pb, 0.3 Å for O and 1.8 Å for Ti", "hse06_gap_eV": 3.29, "r2scan_rvv10_gap_without_spin_orbit_coupling_eV": 2.32, "spin_orbit_coupling_included": true, "bare_ionisation_energy_eV": 5.72, "bare_electron_affinity_eV": 2.44}, "film": {"formula": "SrO", "space_group": "Fm-3m", "lattice_lengths_A": [5.149, 5.149, 5.149], "face": "(100)", "cells_in_the_ending": 1, "outer_planes_before_relaxing": "SrO, SrO at 2.6 Å", "on_the_relaxed_bare_face": "each element's outermost atom lies at a depth of 0.0 Å for Sr and 0.1 Å for O", "note": "The lattice lengths are the unstrained crystal's, and the bare levels the strained film's.", "hse06_gap_eV": 4.77, "r2scan_rvv10_gap_without_spin_orbit_coupling_eV": 3.75, "spin_orbit_coupling_included": true, "bare_ionisation_energy_eV": 4.94, "bare_electron_affinity_eV": 0.17}, "fit": "3 cells of SrO(100) on 1 of PbTi₃O₇(100), with [011] along [010], in 40.8 Å² and 108 atoms; the film is strained by +4.6% and −1.8% in the plane and −0.6% along its normal", "values": {"valence_offset_eV": -0.19, "conduction_offset_eV": 1.3, "work_of_separation_J_per_m2": 1.36, "shortest_distance_across_A": 1.82, "interface_dipole_eV": -0.97, "alignment": "straddling (type I), with the lower conduction edge in PbTi₃O₇ and the higher valence edge in PbTi₃O₇"}, "standard_errors": {}, "definitions": {"valence_offset_eV": "The film's valence edge less the substrate's.", "conduction_offset_eV": "The film's conduction edge less the substrate's.", "work_of_separation_J_per_m2": "The energy to part the interface into two relaxed slabs, with the film still strained.", "shortest_distance_across_A": "The shortest distance between an atom of the substrate and one of the film.", "interface_dipole_eV": "How far joining raises the film's levels against the substrate's, from where a common vacuum level puts them."}, "search": ["the learned potential PET-MAD, with D3's dispersion, relaxed 32 placings, and has a work of separation of 1.40 J/m² for this one", "PbTi₃O₇ ends, before relaxing and in one cell of its face, in PbO, O at 1.0 Å, TiO₂ at 1.6 Å, Ti at 2.0 Å (the cut goes through a plane of Pb₂O, and leaves it partly filled, with PbO)", "SrO ends, before relaxing and in one cell of its face, in SrO, SrO at 2.6 Å"], "other_endings": [], "bonding": "shortest distance across 1.82 Å (O–Ti, the film's atom first); contacts within 1.17 times their covalent radii and 0.7 Å of both atoms' shortest: O–Ti 2.4 per nm² at 1.82 Å, Sr–O 14.7 per nm² at 2.40–2.91 Å, Sr–Pb 4.9 per nm² at 3.16 Å", "structure": {"cell_A": [[3.808, 0.0, 0.0], [0.0, 10.722, 0.0], [0.0, 0.0, 50.4]], "symbols": "Pb O O O Ti O Ti O O Ti O O Ti O O Ti O Ti O O O Pb Pb O O O Ti O Ti O O Ti O O Ti O O Ti O Ti O O O Pb Pb O O O Ti O Ti O O Ti O O Ti O O Ti O Ti O O O Pb Sr O Sr O Sr O Sr O Sr O Sr O Sr O Sr O Sr O Sr O Sr O Sr O Sr O Sr O Sr O Sr O Sr O Sr O Sr O Sr O Sr O", "substrate_atoms": 66, "positions_from_the_learned_potential_A": [[2.68, 4.62, 7.08], [1.06, 6.36, 7.42], [0.9, 3.63, 8.08], [2.85, 0.63, 8.64], [2.87, 9.65, 8.88], [0.97, 9.14, 8.52], [0.98, 7.16, 8.97], [2.88, 7.55, 9.34], [0.95, 5.49, 9.96], [0.92, 3.53, 9.9], [2.83, 3.2, 10.05], [0.94, 1.58, 10.4], [2.84, 1.29, 10.54], [2.86, 9.93, 10.72], [0.96, 7.81, 11.27], [2.87, 8.14, 11.59], [2.86, 6.2, 11.92], [0.96, 5.78, 11.9], [0.94, 3.97, 11.93], [2.85, 1.45, 12.4], [2.86, 8.66, 13.26], [0.95, 0.26, 13.5], [2.86, 3.49, 13.6], [0.95, 5.81, 13.84], [0.95, 2.31, 14.63], [2.86, 10.49, 15.18], [2.86, 8.67, 15.2], [0.95, 8.26, 15.22], [0.95, 6.25, 15.55], [2.86, 6.67, 15.87], [0.95, 4.53, 16.38], [0.95, 2.54, 16.47], [2.86, 2.22, 16.64], [0.95, 0.59, 16.98], [2.86, 0.27, 17.14], [2.86, 9.01, 17.24], [0.95, 6.86, 17.74], [2.86, 7.28, 18.07], [2.86, 5.27, 18.4], [0.95, 4.86, 18.42], [0.95, 3.04, 18.44], [2.86, 0.5, 18.98], [2.86, 7.72, 19.78], [0.95, 10.04, 20.02], [2.86, 2.55, 20.11], [0.95, 4.88, 20.36], [0.95, 1.37, 21.23], [2.86, 9.56, 21.65], [2.87, 7.72, 21.7], [0.95, 7.31, 21.74], [0.96, 5.29, 22.07], [2.86, 5.72, 22.37], [0.95, 3.59, 22.91], [0.95, 1.74, 23.03], [2.86, 1.37, 23.23], [0.95, 10.39, 23.47], [2.86, 10.17, 23.52], [2.86, 8.07, 23.66], [0.96, 5.86, 24.29], [2.86, 6.28, 24.5], [2.86, 4.38, 25.22], [0.95, 3.91, 25.37], [0.95, 2.13, 25.15], [2.86, 10.15, 25.38], [2.86, 7.05, 26.05], [0.96, 8.76, 25.67], [2.86, 5.4, 43.32], [0.96, 3.6, 43.26], [0.96, 3.61, 40.8], [2.86, 5.4, 40.8], [2.86, 5.4, 38.24], [0.96, 3.61, 38.24], [0.96, 3.61, 35.68], [2.86, 5.4, 35.68], [2.86, 5.4, 33.12], [0.96, 3.61, 33.12], [0.96, 3.56, 30.55], [2.86, 5.32, 30.53], [2.86, 5.53, 27.91], [0.96, 3.92, 27.18], [2.86, 1.82, 43.32], [0.96, 0.03, 43.26], [0.96, 0.04, 40.8], [2.86, 1.82, 40.8], [2.86, 1.82, 38.24], [0.96, 0.03, 38.24], [0.96, 0.03, 35.68], [2.86, 1.82, 35.68], [2.86, 1.82, 33.12], [0.96, 0.03, 33.12], [0.96, 0.13, 30.48], [2.86, 1.88, 30.62], [2.86, 1.36, 26.84], [0.95, 10.64, 27.9], [2.86, 8.97, 43.32], [0.96, 7.18, 43.26], [0.96, 7.19, 40.8], [2.86, 8.97, 40.8], [2.86, 8.97, 38.24], [0.96, 7.18, 38.24], [0.96, 7.18, 35.68], [2.86, 8.97, 35.68], [2.86, 8.97, 33.12], [0.96, 7.18, 33.12], [0.96, 7.15, 30.65], [2.86, 9.0, 30.64], [2.86, 8.9, 28.25], [0.96, 7.24, 28.29]], "relaxed_positions_A": [[2.68, 4.62, 7.08], [1.06, 6.36, 7.42], [0.9, 3.63, 8.08], [2.85, 0.63, 8.64], [2.87, 9.65, 8.88], [0.97, 9.14, 8.52], [0.98, 7.16, 8.97], [2.88, 7.55, 9.34], [0.95, 5.49, 9.96], [0.92, 3.53, 9.9], [2.83, 3.2, 10.05], [0.94, 1.58, 10.4], [2.84, 1.29, 10.54], [2.86, 9.93, 10.72], [0.96, 7.81, 11.27], [2.87, 8.14, 11.59], [2.86, 6.2, 11.92], [0.96, 5.78, 11.9], [0.94, 3.97, 11.93], [2.85, 1.45, 12.4], [2.86, 8.66, 13.26], [0.95, 0.26, 13.5], [2.86, 3.49, 13.6], [0.95, 5.81, 13.84], [0.95, 2.31, 14.63], [2.86, 10.49, 15.18], [2.86, 8.67, 15.2], [0.95, 8.26, 15.22], [0.95, 6.25, 15.55], [2.86, 6.67, 15.87], [0.95, 4.53, 16.38], [0.95, 2.54, 16.47], [2.86, 2.22, 16.64], [0.95, 0.59, 16.98], [2.86, 0.27, 17.14], [2.86, 9.01, 17.24], [0.95, 6.86, 17.74], [2.86, 7.28, 18.07], [2.86, 5.27, 18.4], [0.95, 4.86, 18.42], [0.95, 3.04, 18.44], [2.86, 0.5, 18.98], [2.86, 7.72, 19.78], [0.95, 10.04, 20.02], [2.86, 2.55, 20.11], [0.95, 4.88, 20.36], [0.95, 1.38, 21.21], [2.86, 9.56, 21.64], [2.86, 7.72, 21.72], [0.95, 7.3, 21.74], [0.95, 5.28, 22.08], [2.86, 5.71, 22.38], [0.95, 3.59, 22.91], [0.95, 1.73, 23.03], [2.86, 1.36, 23.2], [0.95, 10.39, 23.46], [2.86, 10.16, 23.52], [2.86, 8.07, 23.66], [0.95, 5.86, 24.29], [2.86, 6.28, 24.51], [2.86, 4.39, 25.22], [0.95, 3.9, 25.35], [0.95, 2.12, 25.13], [2.86, 10.17, 25.38], [2.86, 7.07, 26.07], [0.95, 8.81, 25.75], [2.86, 5.38, 43.34], [0.95, 3.59, 43.27], [0.95, 3.6, 40.81], [2.86, 5.38, 40.81], [2.86, 5.38, 38.25], [0.95, 3.6, 38.25], [0.95, 3.6, 35.69], [2.86, 5.38, 35.69], [2.86, 5.38, 33.13], [0.95, 3.6, 33.13], [0.95, 3.54, 30.58], [2.86, 5.3, 30.53], [2.86, 5.52, 27.91], [0.95, 3.91, 27.17], [2.86, 1.81, 43.34], [0.95, 0.02, 43.27], [0.95, 0.02, 40.81], [2.86, 1.81, 40.81], [2.86, 1.81, 38.25], [0.95, 0.02, 38.25], [0.95, 0.02, 35.69], [2.86, 1.81, 35.69], [2.86, 1.81, 33.13], [0.95, 0.02, 33.13], [0.95, 0.11, 30.5], [2.86, 1.85, 30.63], [2.86, 1.36, 26.84], [0.95, 10.6, 27.87], [2.86, 8.96, 43.34], [0.95, 7.16, 43.27], [0.95, 7.17, 40.81], [2.86, 8.96, 40.81], [2.86, 8.96, 38.25], [0.95, 7.17, 38.25], [0.95, 7.17, 35.69], [2.86, 8.96, 35.69], [2.86, 8.96, 33.13], [0.95, 7.17, 33.13], [0.95, 7.13, 30.67], [2.86, 8.98, 30.64], [2.86, 8.87, 28.27], [0.95, 7.23, 28.31]], "largest_force_eV_per_A": 0.02}, "notes_on_the_results": {"warnings": ["PbTi₃O₇'s bare levels, and so the dipole, are those of its partly filled plane, and may be far from a real surface's. So may the line-up, where the crystals hardly bond.", "The joined cell has rearranged, moving an atom of Sr in SrO by 1.3 Å, and another search could end elsewhere."]}, "run_times": ["structure search with the learned potential PET-MAD and D3 (108 atoms): 170 s on 16 vCPUs (Intel Xeon).", "r²SCAN+rVV10 potentials and edges of a bulk crystal in our DFT code, 2 runs (2 to 22 atoms): 6 to 18 s each on 16 vCPUs (AMD EPYC, Intel Xeon).", "HSE06 band edges of a bulk crystal in our DFT code (22 atoms): 10 s on 60 vCPUs (AMD EPYC).", "HSE06 band edges of a bulk crystal in our DFT code (2 atoms): 6 s on 16 vCPUs (Intel Xeon).", "r²SCAN+rVV10 relaxation of a slab in our DFT code, 3 runs (42 to 108 atoms): 24 to 345 s each on 16 vCPUs (AMD EPYC).", "r²SCAN+rVV10 single point of a slab in our DFT code, 3 runs (42 to 108 atoms): 21 to 95 s each on 16 vCPUs (AMD EPYC, Intel Xeon)."]}